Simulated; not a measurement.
{"formula": "HfVGa", "space_group": "P4/nmm", "property": "phonon-limited electrical resistivity", "method": {"name": "An attempt at harmonic phonons and their coupling to the electrons by linear response in r²SCAN, without spin–orbit coupling, and then at the Boltzmann equation, whose result our own script scales to the converged plasma energy", "program": "dft", "known_error": "In our tests it gave 0.35 to 1.6 times the measured resistivities of 37 compounds, and typically 0.85 times."}, "notes": ["Spin fluctuations are left out, and if they are strong here they would add to the resistivity.", "The remaining notes are on the crystal's structure and ground state.", "r²SCAN can give a metal moments that are too large, or that the real one lacks, and can choose the wrong order."], "caution": "Some of these results are doubtful; see the notes after them.", "structure": {"origin_choice": 2, "cell": {"a": 3.719, "c": 7.316}, "sites": [["Hf", "2c", 0.25, 0.25, 0.3581], ["V", "2a", 0.75, 0.25, 0], ["Ga", "2c", 0.25, 0.25, 0.7453]], "relaxed_in": "r²SCAN", "starting_structure": "a guess, made by putting other elements into another crystal's structure, and relaxing or resizing it with learned potentials"}, "values": {"resistivity_300K_microohm_cm": null}, "ground_state": {"method": "r²SCAN", "program": "dft", "energy_above_hull_meV_per_atom": 15, "magnetic_order": "antiferromagnetic"}, "notes_on_the_results": {"notes": ["No value is given. The ground state has moments, which a run in PBEsol didn't keep, and this calculation is of the crystal without them.", "The run's numbers follow all the same. They may be far off.", "The DFT code relaxed the crystal again in r²SCAN, where its volume is 1.0% smaller. Linear response gave its harmonic phonons and their coupling to the electrons, on a mesh that stands for a supercell 11 Å wide. The electrons' smearing of 0.4 eV, with which the phonons were calculated, can hide a weak charge-density wave. For the sums over the Fermi surface, the phonons and their coupling were interpolated onto a much denser mesh.", "By the Boltzmann equation, phonons give a perfect crystal 33.3 μΩ cm at 300 K, as the inverse of its mean conductivity. It is 26.2 in the plane of a and b, and 72.2 along c.", "Carriers, in r²SCAN: a plasma energy of 4.48 eV, 0.91 states per eV per atom at the Fermi level, and a root mean square speed of 0.38 × 10⁶ m/s. The plasma energy is a root mean square over directions. It is 5.04 in the plane of a and b, and 3.07 along c. The density of states is averaged over much less than 0.1 eV, and a mean over that range differs from it.", "Scattering: λ = 0.67, and λ_tr = 0.65 with each collision counted by how much it turns the current. Half of λ_tr comes from phonons under 18.5 meV. The lifetime, by Drude's formula, is 7.32 fs.", "In μΩ cm, the resistivity is 1207 λ_tr over the square of the plasma energy in eV, times 0.95 for how fully 300 K excites the phonons, and times 0.89 for the rest: the current favours the states that scatter least, and the bands change within kT of the Fermi level. With only the temperature and the phonons' excitation changed, as in Ziman's formula, it rises by 0.368% per K at 300 K, and falls to 5.03 μΩ cm at 77 K, where that formula errs high. Half of the resistivity at 77 K comes from phonons under 11.5 meV.", "The mean free path, weighted by the current, is 3.43 nm. A square wire 8 nm wide along a, the best of three directions at right angles, would have 35.8 μΩ cm, if its walls scatter every electron diffusely. Wires in other directions may differ: in our two tests on cubic metals, they gave up to 7% more in NiAl, and about twice as much in ReO₃.", "By Drude's formula, the resistivity is scaled from the plasma energy on the Fermi surface's mesh to the converged one. The mean free path isn't scaled, and its change with the mesh isn't given. With an eighth of the points on the mesh for the Fermi surface, the resistivity comes out within 1%, and the wire's differs by under 1%. The density of states on the mesh for the Fermi surface is 5% above the converged one, so λ is probably about as much too high. The figure that is given for the states at the Fermi level is the converged one, and not the mesh's. The phonons' own mesh wasn't refined. At q = (0.5, 0, 0), q = (0.5, 0, 0.5), q = (0.5, 0.5, 0) and q = (0.5, 0.5, 0.5) in the reciprocal axes of the cell that is given, where a distortion would double the primitive cell, the phonons are merely interpolated, so an instability there could be missed."]}, "run_times": {"this_property": ["r²SCAN single point, 2 runs (6 atoms): 5 s (100 k-points) and 15 s (968 k-points) on 4 vCPUs (Intel Xeon).", "r²SCAN relaxation (6 atoms, 384 k-points, 6 steps): 15 s on 4 vCPUs (Intel Xeon).", "r²SCAN DFPT electron–phonon coupling with its ground state, Boltzmann resistivity and Eliashberg equations (6 atoms, 486 k-points, 18-point q-mesh, 9,216-point fine k- and q-mesh): 10 min on 60 vCPUs (Intel Xeon).", "Together these used 10 vCPU-hours."]}}